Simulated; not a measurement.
{"series": "Pairs of Si on a site of Ga with a defect between the sites in wurtzite GaN, at the charge 0", "what_changes": "the partner", "about": "These values are gathered from the members' own records, and the series may have further members that aren't given here. A pair of members is compared in the methods that have both. The methods disagree on it if two put it in opposite orders, each by more than any stated margin, and it's otherwise too close to tell if one is within that margin. Signs are counted likewise. A percentage is null where the mean size is within the margin. Agreement between methods doesn't show that they're right.", "quantities": [{"quantity": "the relaxation volume, in Å³", "methods_and_checks": ["Plane-wave PAW DFT, from supercells' stresses, with each method on its own lattice. Against measurements, and as a share of their mean size, HSE06 missed the volumes of 12 dopants in Si, Ge, GaAs and diamond by 20% on average, the pressure shifts of 16 levels in Si, Ge, GaAs and InP by 19%, and the traceless dipoles of 6 defects in Si and diamond by 26%, with every clear sign right. Most of those levels' shifts are largely the band's own. No other host was checked, and so no oxide or nitride."], "members": [{"member": "an interstitial F", "HSE06": 2.1, "DD-r²SCAN": 2.2, "r²SCAN": 2.4}, {"member": "an interstitial H", "HSE06": -2.7, "DD-r²SCAN": -2.6, "r²SCAN": -2.5}, {"member": "an interstitial N", "HSE06": 6.6, "DD-r²SCAN": 6.6, "r²SCAN": 6.9}], "agreement": {"margin": 0.7, "all methods": {"on_each_member's_sign": {"agree": 3, "disagree": 0}, "on_each_pair's_order": {"agree": 3, "disagree": 0}}, "DD-r²SCAN against HSE06": {"on_each_member's_sign": {"agree": 3, "disagree": 0}, "on_each_pair's_order": {"agree": 3, "disagree": 0}, "mean_difference": 0.0667, "mean_absolute_difference_as_percent_of_the_mean_size": 1.8, "mean_absolute_difference_in_changes_between_members_as_percent_of_their_mean_size": 1.1}, "r²SCAN against HSE06": {"on_each_member's_sign": {"agree": 3, "disagree": 0}, "on_each_pair's_order": {"agree": 3, "disagree": 0}, "mean_difference": 0.267, "mean_absolute_difference_as_percent_of_the_mean_size": 7.0, "mean_absolute_difference_in_changes_between_members_as_percent_of_their_mean_size": 1.1}}}]}